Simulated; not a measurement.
{"reaction": "Ir(MeCp)(cod) + SiH4 → Ir(SiH3)(cod) + MeCpH", "what": "Silylation in the gas: the SiH3 of SiH4 takes the place of MeCp on Ir, and that leaves with its H.", "abbreviations": {"MeCpH": "1-methylcyclopentadiene, C6H8", "MeCp": "methylcyclopentadienyl, C6H7", "cod": "1,5-cyclooctadiene, C8H12"}, "about": "One reaction of two uncharged molecules in the gas. The first is a precursor for atomic layer or chemical vapour deposition, a fragment of one or the product of its earlier exchanges, and the other a co-reactant, etchant, by-product or radical that it may meet. Such reactions run where doses overlap, and are only analogues of those on a surface. The reaction was listed by rule, so the same pair may react faster in another way, and its molecules may never have been made. Each is taken as a monomer, though some, such as BH3 and many of Al's, dimerise. Formulas show which atoms are joined, and no multiple bonds.", "method": {"program": "PySCF 2.15.1, in Gaussian basis sets with density fitting. Elements beyond Kr have scalar-relativistic core potentials, and lighter ones no relativity.", "search": "The learned potential OrbMol-v2 searched each molecule's shapes, conformers and spins. It sought the path from random guesses with the bonds half made, and by drawing the free molecules together, and followed each saddle down on both sides. Isomers of one complex are taken to interconvert freely.", "structures": "The lowest few forms of each molecule and the lowest path's saddles were relaxed in ωB97X-D3(BJ), in def2-TZVP with def2-SVP on C and H. So were that path's intermediates, and the reactants' complex and the deepest one where the potential binds them by over 34 kJ/mol, in one whole spin. That functional also gave the harmonic vibrations (by finite differences), the dipoles, the Mayer bond orders and the Hirshfeld charges, whose free atoms are spherical, spin-restricted Hartree–Fock ones.", "energies": "Single points on those structures in def2-TZVPD, with no counterpoise correction. ωB97M-V is the main method, and each molecule has the spin that is lowest in it. Open shells are unrestricted, and so is a singlet saddle, pair's complex or molecule with a partly filled d shell, where ωB97X-D3(BJ) finds that lower. Those states were tested for stability only in that functional, from which the others start. The d⁰ molecules of Cr, Ru and Os were tested too, unless a doubt says otherwise, but are taken as open shells only where all four functionals prefer that by 8 kJ/mol or more, since exact exchange favours it. Other singlet molecules are restricted and untested. r²SCAN has no exact exchange, and usually puts barriers too low. Spin–orbit coupling is left out, but for the levels of free O, OH and halogen atoms, which are from separate first-order PBE0 runs in our DFT code.", "thermal_terms": "Ideal gases at 1 bar, of rigid rotors with unscaled harmonic vibrations, each in one conformer. The entropy of modes under about 100 cm⁻¹ is damped by Grimme's formula. All the methods share these terms.", "rates": "Transition-state theory from the free reactants over each saddle, with Eckart's tunnelling. That is in series with their meeting, as hard spheres 5 Å across, and with the products' parting, by detailed balance with such a meeting (or for a single product, with its falling apart at kT/h). They're forward rates, in the limit of high pressure, with any complex in a steady state. An error of 10 kJ/mol changes one eightfold at 300 °C. The shared entropies' error can be tenfold too, and isn't in the spread."}, "known_errors": ["Against measurements on small molecules, ωB97M-V missed three of our five marks. Its reaction enthalpies are off by 7 kJ/mol on average (8%) in 27 cases with no transition metal, which passed, and by 20 (24%) in 14 with one, which missed. Its 16 rates of abstraction are off threefold on average, which passed. Its 12 other rates are off twentyfold, and their changes between like cases by 106%, which missed. The worst are its only two of transition metals: Ti(NMe2)4 with NH3 is ten million times too slow, for no known reason, and Fe(CO)4 with H2, which changes spin, 20,000 times too fast. Its 20 activation energies are off by 7 kJ/mol (42%), which missed. In that order CCSD(T), which lacks that Ti case, is off by 6%, 16%, elevenfold, eightfold and 21%. Four more cases have no calculated rate. Nearly all the rates are of silanes and germanes, and none is of Mo, W, Ru, Rh or Ir, nor of an exchange between centres, a silylation, an addition to an oxo or a transfer of O.", "In 47 random cases with a rate, most of them small, a separate search from other random starts gave one over ten times higher in 1 (2%), by 300,000 times, and over ten times lower in 2.", "DFT refines only the potential's lowest saddle for a stage, unless that fails. "], "molecules": {"Ir(MeCp)(cod)": {"spin": "singlet", "reacting_bonds": ["Ir–C 2.20 Å, order 0.47; summed over that group's 5 donor atoms, 1.95"], "charges_e": ["Ir +0.19"], "dipole_D": 1.23, "symmetry_number": 1}, "SiH4": {"spin": "singlet", "reacting_bonds": ["H–Si 1.48 Å, order 0.96"], "dipole_D": 0.0, "symmetry_number": 12}, "Ir(SiH3)(cod)": {"spin": "singlet", "reacting_bonds": ["Ir–Si 2.38 Å, order 0.93"], "charges_e": ["Ir +0.15"], "dipole_D": 4.33, "symmetry_number": 1}, "MeCpH": {"spin": "singlet", "reacting_bonds": ["H–C 1.11 Å, order 0.92"], "dipole_D": 0.74, "symmetry_number": 1}}, "reaction_enthalpy_at_298_K_kJ_mol": {"ωB97M-V": 209.3, "PW6B95-D3(BJ)": 197.6, "PBE0-D3(BJ)": 193.0, "r²SCAN-D4": 185.6, "range": "23.7 kJ/mol, 12% of their mean size", "signs": "agree"}, "of_which_zero_point_kJ_mol": 2.4, "reaction_entropy_at_298_K_J_mol_K": 64.3, "ωB97M-V_reaction_free_energy_at_1_bar_kJ_mol": {"100 °C": 185.2, "200 °C": 178.5, "300 °C": 171.9, "400 °C": 165.2}, "paths": [{"whole_spin": "singlet", "tries": 220, "path": "The lowest found. A lower one may exist.", "stages": [{"imaginary_mode_cm-1": "171i", "enthalpy_over_the_free_reactants_at_298_K_kJ_mol": {"ωB97M-V": 104.0, "PW6B95-D3(BJ)": 95.0, "PBE0-D3(BJ)": 92.6, "r²SCAN-D4": 88.2, "range": "15.8 kJ/mol, 17% of their mean size", "signs": "agree"}, "of_which_zero_point_kJ_mol": 5.1, "entropy_at_298_K_J_mol_K": -151.1, "parting": ["Ir–C 2.18 Å, order 0.41; summed over that group's 5 donor atoms, 1.59", "H–Si 1.50 Å, order 0.82"], "forming": ["Ir–Si 2.98 Å, order 0.19", "H–C 2.55 Å, order 0.00"], "charge_on_the_first_reactants_atoms_e": 0.03, "structure_Å": "Ir 0.00 0.00 0.00; C 1.57 -3.20 1.73; H 2.62 -3.11 2.05; H 1.56 -3.52 0.67; H 1.09 -3.99 2.32; C 0.85 -1.90 1.90; C -0.52 -1.63 1.43; H -1.21 -2.42 1.10; C -0.92 -0.35 1.94; H -1.93 0.06 1.99; C 0.28 0.29 2.37; H 0.34 1.29 2.80; C 1.32 -0.73 2.46; H 2.34 -0.55 2.81; C 0.59 1.57 -1.35; H 1.60 1.92 -1.14; C -0.41 2.02 -0.44; H -0.08 2.67 0.38; C -1.88 2.19 -0.80; H -2.02 3.11 -1.39; H -2.44 2.33 0.14; C -2.45 0.96 -1.53; H -2.37 1.07 -2.62; H -3.52 0.86 -1.32; C -1.72 -0.32 -1.10; H -2.37 -1.05 -0.60; C -0.59 -0.86 -1.81; H -0.49 -1.95 -1.79; C -0.02 -0.21 -3.06; H 0.91 -0.74 -3.32; H -0.70 -0.34 -3.92; C 0.30 1.28 -2.83; H -0.51 1.92 -3.18; H 1.19 1.57 -3.42; Si 2.72 -0.90 -0.79; H 1.96 -2.11 -1.16; H 2.11 0.07 0.17; H 3.10 -0.15 -2.02; H 3.96 -1.36 -0.11"}, {"saddle_between": "an intermediate that of the reacting bonds has only the old Ir–C and the new Ir–Si and the products' complex, by descents on the potential, whose saddle is like this one", "imaginary_mode_cm-1": "739i", "enthalpy_over_the_free_reactants_at_298_K_kJ_mol": {"ωB97M-V": 116.7, "PW6B95-D3(BJ)": 122.4, "PBE0-D3(BJ)": 100.7, "r²SCAN-D4": 100.3, "range": "22.1 kJ/mol, 20% of their mean size", "signs": "agree"}, "of_which_zero_point_kJ_mol": 3.2, "entropy_at_298_K_J_mol_K": -156.2, "parting": ["Ir–C 2.09 Å, order 0.54; summed over that group's 5 donor atoms, 1.60", "H–Si 2.56 Å, order 0.10"], "forming": ["Ir–Si 2.40 Å, order 0.83", "H–C 1.52 Å, order 0.41"], "other_bonds_between_the_two": ["Ir–H 1.71 Å, order 0.49"], "charge_on_the_first_reactants_atoms_e": 0.15, "structure_Å": "Ir 0.00 0.00 0.00; C 1.49 4.11 0.23; H 1.75 3.76 1.24; H 2.43 4.43 -0.26; H 0.84 4.99 0.33; C 0.84 3.01 -0.55; C 1.33 2.25 -1.55; H 2.31 2.37 -2.02; C 0.39 1.13 -1.84; H 0.44 0.58 -2.78; C -0.87 1.47 -1.20; H -1.89 1.31 -1.53; C -0.44 2.35 -0.12; H -1.15 2.82 0.57; C 0.27 -1.96 -0.76; H 0.97 -1.95 -1.60; C -1.07 -1.53 -1.04; H -1.27 -1.22 -2.07; C -2.28 -2.10 -0.29; H -2.07 -3.13 0.03; H -3.13 -2.18 -0.98; C -2.66 -1.21 0.90; H -3.19 -1.79 1.69; H -3.37 -0.44 0.56; C -1.46 -0.49 1.49; H -1.72 0.41 2.07; C -0.23 -1.12 1.84; H 0.33 -0.66 2.66; C 0.01 -2.62 1.68; H 0.69 -2.95 2.47; H -0.94 -3.16 1.85; C 0.61 -2.98 0.31; H 0.29 -3.99 -0.01; H 1.70 -3.01 0.39; Si 2.35 -0.07 0.45; H 2.99 1.24 0.80; H 0.33 1.45 0.83; H 2.73 -0.97 1.59; H 3.14 -0.57 -0.71"}], "lowest_complexes_found": [{"what": "the products' complex", "enthalpy_over_the_free_reactants_at_298_K_kJ_mol": {"ωB97M-V": -15.1, "PW6B95-D3(BJ)": -8.7, "PBE0-D3(BJ)": -23.3, "r²SCAN-D4": -12.3, "range": "14.6 kJ/mol, 98% of their mean size", "signs": "agree"}, "entropy_at_298_K_J_mol_K": -167.3, "parting": ["Ir–C 2.17 Å, order 0.67; summed over that group's 5 donor atoms, 2.14", "H–Si 2.61 Å, order 0.00"], "forming": ["Ir–Si 2.38 Å, order 0.85", "H–C 1.10 Å, order 0.95"], "charge_on_the_first_reactants_atoms_e": 0.12}, {"what": "an intermediate that of the reacting bonds has only the old Ir–C and the new Ir–Si", "enthalpy_over_the_free_reactants_at_298_K_kJ_mol": {"ωB97M-V": 47.1, "PW6B95-D3(BJ)": 42.8, "PBE0-D3(BJ)": 32.5, "r²SCAN-D4": 20.7, "range": "26.4 kJ/mol, 74% of their mean size", "signs": "agree"}, "entropy_at_298_K_J_mol_K": -144.6, "parting": ["Ir–C 2.18 Å, order 0.53; summed over that group's 5 donor atoms, 1.13", "H–Si 2.37 Å, order 0.12"], "forming": ["Ir–Si 2.32 Å, order 1.02", "H–C 2.59 Å, order 0.00"], "other_bonds_between_the_two": ["Ir–H 1.59 Å, order 0.82"], "charge_on_the_first_reactants_atoms_e": 0.13}]}], "rates": {"°C": [100, 200, 300, 400], "log10_rate_constant_cm3_per_molecule_and_s": {"ωB97M-V": [-35.5, -29.2, -25.3, -23.2], "PW6B95-D3(BJ)": [-33.8, -28.2, -25.4, -23.6], "PBE0-D3(BJ)": [-33.2, -27.4, -23.9, -22.0], "r²SCAN-D4": [-32.2, -26.6, -23.6, -21.9], "range": [3.3, 2.6, 1.8, 1.7]}, "ωB97M-V_log10_chance_per_collision": [-26.1, -19.9, -16.0, -14.0], "ωB97M-V_limited_at_300_°C_by": "the products' parting, so this is only a ceiling, and the need to line up can make the real rate far lower", "ωB97M-V_tunnelling_factor_at_the_highest_saddle": [1.0, 1.0, 1.0, 1.0]}, "run_times": ["search over shapes, conformers and spins, with the learned potential OrbMol-v2, 2 runs (25 to 34 atoms): 69 to 148 s each on 16 vCPUs (Intel Xeon).", "ωB97X-D3(BJ) relaxations and vibrations, and single points in four functionals, in PySCF (34 atoms): 7,459 s on 16 vCPUs (Intel Xeon).", "search over shapes, conformers and spins, with the learned potential OrbMol-v2, 2 runs (5 to 14 atoms): 13 to 27 s each on 4 vCPUs (AMD EPYC, Intel Xeon).", "ωB97X-D3(BJ) relaxations and vibrations, and single points in four functionals, in PySCF, 2 runs (5 to 14 atoms): 24 to 354 s each on 4 vCPUs (AMD EPYC).", "ωB97X-D3(BJ) relaxations and vibrations, and single points in four functionals, in PySCF (25 atoms): 3,334 s on 8 vCPUs (AMD EPYC).", "search for a reaction's path, with the learned potential OrbMol-v2, 2 runs (39 atoms): 3,537 to 4,344 s each on 16 vCPUs (AMD EPYC).", "ωB97X-D3(BJ) saddle search and vibrations, and single points in four functionals, in PySCF, 2 runs (39 atoms): 7,002 to 8,715 s each on 16 vCPUs (AMD EPYC, Intel Xeon).", "ωB97X-D3(BJ) relaxation of a complex, its vibrations, and single points in four functionals, in PySCF, 2 runs (39 atoms): 9,550 to 16,250 s each on 16 vCPUs (AMD EPYC)."]}